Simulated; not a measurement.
{"series": "Wet etching by OH⁻, with 6 further water molecules: Si–OSiH₃, with OH or OSiH₃ on the centre", "what_changes": "the number of OSiH₃ groups on the centre", "about": "These values are gathered from the members' own records, and the series may have further members that aren't given here. A pair of members is compared in the methods that have both. The methods disagree on it if two put it in opposite orders, each by more than any stated margin, and it's otherwise too close to tell if one is within that margin. Signs are counted likewise. A percentage is null where the mean size is within the margin. Agreement between methods doesn't show that they're right.", "quantities": [{"quantity": "the free-energy barrier at 25 °C, in kJ/mol, as the largest rise from the separate reactants, their complex or an intermediate", "methods_and_checks": ["Each cluster is a free molecule, whose name gives the bond that breaks after a dash, or as atoms 1 and 2 of its SMILES, and one step's rate isn't a film's etch rate. The functionals' values are def2-TZVPD single points by PySCF 2.15.1, in SMD water unless another continuum is named, on B3LYP-D4's structures, which a learned potential proposed, and with B3LYP-D4's vibrations. Any CCSD(T) is Psi4 1.11's DLPNO, with MP2's correction to the basis limit and ωB97M-V's solvation. The separate reactants are the cluster alone, and the etchant with its waters, each at 1 mol/L but for water, which is pure. Every method's barrier is along the path whose top is the lowest found by ωB97M-V, though it may start from a minimum beside that path, and every method's highest free energy is on that same path, which needn't be the lowest by the other methods. These calculations missed their check against measurements. ωB97M-V's barriers are 13 kJ/mol (17%) off on average for molecules in water, and order 49 of 53 clearly different pairs rightly, but its differences are about as far off as the measured ones are large. Against films' etch rates it's 27 kJ/mol (30%) off for Si, Ge and their compounds, and 44 (54%) too low for metals' oxides. It orders only 24 of 35 clear pairs of films rightly, and wrongly makes nitride faster than silica in dilute HF, and Ge slower than Si in H₂O₂.", "Water's own path also runs in such a bath, so a barrier above water's doesn't mean that this etchant slows the step."], "members": [{"member": "Si(OH)₃–OSiH₃", "note": "Associative.", "ωB97M-V": 55.9, "PBE0-D3(BJ)": 60.1, "r²SCAN-D4": 56.2, "LC-ωPBE-D3(BJ)": 60.1, "ωB97M-V in C-PCM": 56.1}, {"member": "Si(OSiH₃)(OH)₂–OSiH₃", "note": "Associative.", "ωB97M-V": 65.9, "PBE0-D3(BJ)": 71.5, "r²SCAN-D4": 66.9, "LC-ωPBE-D3(BJ)": 68.4, "ωB97M-V in C-PCM": 63.1}], "agreement": {"margin": 4.0, "all methods": {"on_each_member's_sign": {"agree": 2, "disagree": 0}, "on_each_pair's_order": {"agree": 1, "disagree": 0}}, "PBE0-D3(BJ) against ωB97M-V": {"on_each_member's_sign": {"agree": 2, "disagree": 0}, "on_each_pair's_order": {"agree": 1, "disagree": 0}, "mean_difference": 4.9, "mean_absolute_difference_as_percent_of_the_mean_size": 8.0, "mean_absolute_difference_in_changes_between_members_as_percent_of_their_mean_size": 14.0}, "r²SCAN-D4 against ωB97M-V": {"on_each_member's_sign": {"agree": 2, "disagree": 0}, "on_each_pair's_order": {"agree": 1, "disagree": 0}, "mean_difference": 0.65, "mean_absolute_difference_as_percent_of_the_mean_size": 1.1, "mean_absolute_difference_in_changes_between_members_as_percent_of_their_mean_size": 7.0}, "LC-ωPBE-D3(BJ) against ωB97M-V": {"on_each_member's_sign": {"agree": 2, "disagree": 0}, "on_each_pair's_order": {"agree": 1, "disagree": 0}, "mean_difference": 3.35, "mean_absolute_difference_as_percent_of_the_mean_size": 5.5, "mean_absolute_difference_in_changes_between_members_as_percent_of_their_mean_size": 17.0}, "ωB97M-V in C-PCM against ωB97M-V": {"on_each_member's_sign": {"agree": 2, "disagree": 0}, "on_each_pair's_order": {"agree": 1, "disagree": 0}, "mean_difference": -1.3, "mean_absolute_difference_as_percent_of_the_mean_size": 2.5, "mean_absolute_difference_in_changes_between_members_as_percent_of_their_mean_size": 30.0}}}, {"quantity": "the path's highest free energy above the separate reactants at 25 °C, in kJ/mol", "methods_and_checks": ["Each cluster is a free molecule, whose name gives the bond that breaks after a dash, or as atoms 1 and 2 of its SMILES, and one step's rate isn't a film's etch rate. The functionals' values are def2-TZVPD single points by PySCF 2.15.1, in SMD water unless another continuum is named, on B3LYP-D4's structures, which a learned potential proposed, and with B3LYP-D4's vibrations. Any CCSD(T) is Psi4 1.11's DLPNO, with MP2's correction to the basis limit and ωB97M-V's solvation. The separate reactants are the cluster alone, and the etchant with its waters, each at 1 mol/L but for water, which is pure. Every method's barrier is along the path whose top is the lowest found by ωB97M-V, though it may start from a minimum beside that path, and every method's highest free energy is on that same path, which needn't be the lowest by the other methods. These calculations missed their check against measurements. ωB97M-V's barriers are 13 kJ/mol (17%) off on average for molecules in water, and order 49 of 53 clearly different pairs rightly, but its differences are about as far off as the measured ones are large. Against films' etch rates it's 27 kJ/mol (30%) off for Si, Ge and their compounds, and 44 (54%) too low for metals' oxides. It orders only 24 of 35 clear pairs of films rightly, and wrongly makes nitride faster than silica in dilute HF, and Ge slower than Si in H₂O₂.", "Water's own path also runs in such a bath, so a barrier above water's doesn't mean that this etchant slows the step."], "members": [{"member": "Si(OH)₃–OSiH₃", "ωB97M-V": 43.0, "PBE0-D3(BJ)": 44.5, "r²SCAN-D4": 38.1, "LC-ωPBE-D3(BJ)": 52.9, "ωB97M-V in C-PCM": 37.7}, {"member": "Si(OSiH₃)(OH)₂–OSiH₃", "ωB97M-V": 47.5, "PBE0-D3(BJ)": 49.5, "r²SCAN-D4": 42.5, "LC-ωPBE-D3(BJ)": 56.4, "ωB97M-V in C-PCM": 41.0}], "agreement": {"margin": 4.0, "all methods": {"on_each_member's_sign": {"agree": 2, "disagree": 0}, "on_each_pair's_order": {"agree": 0, "disagree": 0, "too_close_to_tell": 1}}, "PBE0-D3(BJ) against ωB97M-V": {"on_each_member's_sign": {"agree": 2, "disagree": 0}, "on_each_pair's_order": {"agree": 1, "disagree": 0}, "mean_difference": 1.75, "mean_absolute_difference_as_percent_of_the_mean_size": 3.9, "mean_absolute_difference_in_changes_between_members_as_percent_of_their_mean_size": 11.1}, "r²SCAN-D4 against ωB97M-V": {"on_each_member's_sign": {"agree": 2, "disagree": 0}, "on_each_pair's_order": {"agree": 1, "disagree": 0}, "mean_difference": -4.95, "mean_absolute_difference_as_percent_of_the_mean_size": 10.9, "mean_absolute_difference_in_changes_between_members_as_percent_of_their_mean_size": 2.2}, "LC-ωPBE-D3(BJ) against ωB97M-V": {"on_each_member's_sign": {"agree": 2, "disagree": 0}, "on_each_pair's_order": {"agree": 0, "disagree": 0, "too_close_to_tell": 1}, "mean_difference": 9.4, "mean_absolute_difference_as_percent_of_the_mean_size": 20.8, "mean_absolute_difference_in_changes_between_members_as_percent_of_their_mean_size": 22.2}, "ωB97M-V in C-PCM against ωB97M-V": {"on_each_member's_sign": {"agree": 2, "disagree": 0}, "on_each_pair's_order": {"agree": 0, "disagree": 0, "too_close_to_tell": 1}, "mean_difference": -5.9, "mean_absolute_difference_as_percent_of_the_mean_size": 13.0, "mean_absolute_difference_in_changes_between_members_as_percent_of_their_mean_size": 26.7}}}]}